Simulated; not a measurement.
{"material": "P6₃/m Nb₃Te₄(10-10) on I-42d AgGaTe₂(110)", "family": "metals on semiconductors and insulators", "design": {"substrate": "AgGaTe2", "film": "Nb3Te4", "fit": 1}, "method": "One abrupt interface between two stoichiometric slabs in vacuum, at 0 K, with the film strained to the substrate. Indices are on the axes of each space group's standard setting. Each crystal was relaxed beforehand in r²SCAN+rVV10 in VASP. The learned potential PET-MAD ranked its faces and endings, and with D3 chose the arrangement, and but for magnetic metals and some other magnets set the film's thinning and inner displacements and each slab's far face, which DFT holds as they are. r²SCAN+rVV10 in our DFT code (PAW, 480 eV, dipole correction) relaxed up to 6 Å on each side of the interface, and the same atoms of each slab alone, for up to three pairs of endings. The values are those of the pair with the highest work of separation less the cost of its two cuts, which is the potential's. Band edges are those of the unstrained bulk crystals in HSE06, plus any spin–orbit shift from r²SCAN in VASP, lined up by the atoms' potentials in each slab's middle, and followed to the interface along any field there.", "check_against_measurements": {"summary": "The barriers were compared with published measurements on 249 pairs, whatever face was measured and with a pair's two barriers related by its measured gap, and were 0.45 eV off for electrons and 0.53 for holes (root mean square), with the largest misses on wide gaps. Their differences between two substrates under one metal beat predicting none, though for electrons only narrowly without the gaps of over 5 eV, but those between two metals on one substrate didn't: they were 0.44 eV off against 0.38, though 70% of those measured at 0.2 eV or more had the right sign. The works were compared with those of 62 pairs, mostly from liquid drops on ceramics or glass and then raised by 28% (the median by which the solid metals' calculated surface energies exceed their liquids' measured surface tensions), and were 0.76 J/m² too high on average, most of all on nitrides, SiC and diamond, and their differences were worse than predicting none (1.04 against 0.54 J/m²). The dipole is unchecked. Where two metals' barriers were calculated to differ by 0.65 eV or more, the measured difference was typically a third of that, so a ranking of metals is the calculation's, and may not hold in real contacts. The 25 electron barriers that were calculated at 0.6 eV or less, with 1.5 eV or more for holes, were 0.5 eV too low on average. About a fifth of the library was added after this comparison: most of its magnets, ordered alloys and semimetals, every crystal of over 24 atoms, and those with Pr, Nd or a noble gas. Eleven electron barriers with those metals, seven of them Cr's, were then 0.77 eV off, or 0.43 without Cr on BN, which was 2.2 eV too low. Three more were stopped unfinished.", "properties": {"electron barrier": {"bar": "missed, with an error in a change of substrate of 0.63 eV, against a bar of 0.40 and 1.31 for predicting no change", "least_change_taken_as_resolved": "0.65 eV"}, "hole barrier": {"bar": "missed, with an error in a change of substrate of 0.80 eV, against a bar of 0.40 and 1.71 for predicting no change", "least_change_taken_as_resolved": "0.8 eV"}}, "failed": {"a barrier's change between two metals on one substrate": "an error of 0.44 eV, against a bar of 0.40 and 0.38 for predicting no change", "work of separation": "an error in a change of 1.04 J/m², against a bar of 0.45 and 0.54 for predicting no change"}}, "known_limit": "Against measurements of liquid metals on crystals with a gap, this method's works of separation did worse than predicting no change. They are those of ideal, clean faces, and can be many times the measured ones, above all on diamond, SiC and nitrides. Where a line on other endings gives only their values, their warnings weren't printed. Such an ending may have a field, charge in its bands, next to no gap or rearranged atoms, as about half of those in a test of junctions did. Our DFT code often warns that a k-mesh, which is shifted off Γ, lacks the crystal's symmetry. For 107 bulk crystals with that warning, the HSE06 gaps were within 0.1 eV of VASP's. Its effect on the slabs is untested.", "warnings": ["Nothing tests whether the two crystals would react, or whether this interface could be grown. Other faces, endings or oxygen contents can give very different values."], "caution": "Some of these results are doubtful; see the notes after them.", "substrate": {"formula": "AgGaTe2", "space_group": "I-42d", "lattice_lengths_A": [6.32, 6.32, 12.068], "face": "(110)", "cells_in_the_ending": 1, "outer_planes_before_relaxing": "AgGaTe₂, AgGaTe₂ at 2.3 Å", "hse06_gap_eV": 1.06, "r2scan_rvv10_gap_without_spin_orbit_coupling_eV": 0.77, "spin_orbit_coupling_included": true, "bare_ionisation_energy_eV": 5.2, "bare_electron_affinity_eV": 4.14}, "film": {"formula": "Nb3Te4", "space_group": "P6_3/m", "lattice_lengths_A": [10.752, 10.752, 3.648], "face": "(10-10)", "cells_in_the_ending": 1, "outer_planes_before_relaxing": "Nb, Te at 0.3 Å, Te at 1.5 Å, Nb at 1.9 Å", "note": "The lattice lengths are the unstrained crystal's, and the bare levels the strained film's.", "bare_work_function_eV": 3.78}, "fit": "4 cells of Nb₃Te₄(10-10) on 3 of AgGaTe₂(110), with [0001] along [1-11], in 161.8 Å² and 232 atoms; the film is strained by +4.2% and −1.0% in the plane and −1.7% along its normal", "values": {"electron_barrier_eV": 0.8, "hole_barrier_eV": 0.26, "work_of_separation_J_per_m2": 0.78, "shortest_distance_across_A": 2.77, "interface_dipole_eV": -1.16}, "standard_errors": {}, "definitions": {"electron_barrier_eV": "The substrate's conduction edge less the Fermi level.", "hole_barrier_eV": "The Fermi level less the substrate's valence edge.", "work_of_separation_J_per_m2": "The energy to part the interface into two relaxed slabs, with the film still strained.", "shortest_distance_across_A": "The shortest distance between an atom of the substrate and one of the film.", "interface_dipole_eV": "How far joining raises the film's levels against the substrate's, from where a common vacuum level puts them."}, "search": ["the learned potential PET-MAD, with D3's dispersion, relaxed 32 placings of 2 pairs of endings, and has a work of separation of 0.86 J/m² for this one", "AgGaTe₂ ends, before relaxing and in one cell of its face, in AgGaTe₂, AgGaTe₂ at 2.3 Å", "Nb₃Te₄ ends, before relaxing and in one cell of its face, in Nb, Te at 0.3 Å, Te at 1.5 Å, Nb at 1.9 Å"], "other_endings": ["in the same DFT with Nb₃Te₄ ending in Te, Te₂ at 0.6 Å, Nb at 1.1 Å, Nb₂ at 2.1 Å, which ranks 0.55 J/m² behind: electron barrier 0.48 eV, hole barrier 0.58 eV, dipole +0.13 eV and work of separation 0.24 J/m² (its joined cell's furthest atom, of Ga, moved 0.89 Å)"], "bonding": "shortest distance across 2.77 Å (Nb–Ga, the film's atom first); contacts within 1.17 times their covalent radii and 0.7 Å of both atoms' shortest: Nb–Ga 1.9 per nm² at 2.77–2.88 Å, Nb–Te 3.7 per nm² at 2.78–3.01 Å, Nb–Ag 0.6 per nm² at 3.19 Å", "structure": {"cell_A": [[7.508, 0.0, 0.0], [0.94, 21.546, 0.0], [0.0, 0.0, 53.76]], "symbols": "Te Ag Ga Te Te Ag Ga Te Te Ag Ga Te Te Ag Ga Te Te Ag Ga Te Te Ag Ga Te Te Ag Ga Te Te Ag Ga Te Te Ag Ga Te Te Ag Ga Te Te Ag Ga Te Te Ag Ga Te Te Ag Ga Te Te Ag Ga Te Te Ag Ga Te Te Ag Ga Te Te Ag Ga Te Te Ag Ga Te Te Ag Ga Te Te Ag Ga Te Te Ag Ga Te Te Ag Ga Te Te Ag Ga Te Te Ag Ga Te Te Ag Ga Te Te Ag Ga Te Te Ag Ga Te Te Ag Ga Te Te Ag Ga Te Te Ag Ga Te Te Te Te Nb Nb Nb Nb Te Te Te Nb Te Te Nb Te Te Te Nb Nb Nb Nb Te Te Te Nb Te Te Nb Te Te Te Nb Nb Nb Nb Te Te Te Nb Te Te Nb Te Te Te Nb Nb Nb Nb Te Te Te Nb Te Te Nb Te Te Te Nb Nb Nb Nb Te Te Te Nb Te Te Nb Te Te Te Nb Nb Nb Nb Te Te Te Nb Te Te Nb Te Te Te Nb Nb Nb Nb Te Te Te Nb Te Te Nb Te Te Te Nb Nb Nb Nb Te Te Te Nb Te Te Nb", "substrate_atoms": 120, "positions_from_the_learned_potential_A": [[6.35, 6.2, 7.26], [3.17, 0.16, 8.48], [6.06, 3.99, 8.4], [3.78, 2.85, 7.87], [0.12, 2.63, 9.98], [1.17, 21.29, 9.81], [2.58, 3.6, 10.07], [2.8, 6.22, 10.18], [3.82, 2.63, 12.2], [6.41, 3.59, 12.28], [3.75, 0.0, 12.28], [6.58, 6.35, 12.36], [2.82, 6.35, 14.44], [2.66, 3.59, 14.51], [7.51, 0.0, 14.51], [7.58, 2.63, 14.59], [6.48, 6.22, 16.67], [3.75, -0.0, 16.75], [6.41, 3.59, 16.75], [3.92, 2.76, 16.83], [0.16, 2.76, 18.9], [0.0, 0.0, 18.98], [2.66, 3.59, 18.98], [2.73, 6.22, 19.06], [3.82, 2.63, 21.14], [6.41, 3.59, 21.22], [3.75, 0.0, 21.22], [6.58, 6.35, 21.3], [2.78, 6.52, 23.51], [2.53, 3.79, 23.27], [7.48, 0.06, 23.42], [7.53, 2.67, 23.58], [6.58, 6.24, 25.72], [1.88, 6.9, 26.34], [6.25, 3.56, 25.75], [3.73, 2.99, 25.66], [7.41, 2.83, 27.99], [1.64, 0.72, 27.55], [3.04, 2.95, 28.33], [2.63, 5.57, 28.67], [4.16, 13.38, 7.26], [0.98, 7.34, 8.48], [3.88, 11.17, 8.4], [1.59, 10.04, 7.87], [5.44, 9.81, 9.98], [5.55, 6.93, 9.81], [7.9, 10.78, 10.07], [0.61, 13.4, 10.18], [1.64, 9.81, 12.2], [4.22, 10.77, 12.28], [1.56, 7.18, 12.28], [4.39, 13.53, 12.36], [0.63, 13.53, 14.44], [7.98, 10.77, 14.51], [5.32, 7.18, 14.51], [5.39, 9.81, 14.59], [4.29, 13.4, 16.67], [1.56, 7.18, 16.75], [4.22, 10.77, 16.75], [1.73, 9.94, 16.83], [5.48, 9.94, 18.9], [5.32, 7.18, 18.98], [7.98, 10.77, 18.98], [8.05, 13.4, 19.06], [1.64, 9.81, 21.14], [4.22, 10.77, 21.22], [1.56, 7.18, 21.22], [4.39, 13.53, 21.3], [0.65, 13.48, 23.34], [0.65, 10.69, 23.6], [5.37, 7.15, 23.52], [5.54, 9.78, 23.45], [4.29, 13.38, 25.52], [6.89, 14.35, 25.58], [4.27, 10.72, 25.51], [1.84, 9.83, 25.91], [5.47, 10.1, 27.77], [4.64, 7.12, 27.57], [2.11, 11.65, 27.92], [7.64, 13.52, 28.09], [1.97, 20.57, 7.26], [6.3, 14.52, 8.48], [1.69, 18.35, 8.4], [6.91, 17.22, 7.87], [3.25, 16.99, 9.98], [3.36, 14.11, 9.81], [5.71, 17.96, 10.07], [5.93, 20.58, 10.18], [6.95, 16.99, 12.2], [2.03, 17.96, 12.28], [6.88, 14.36, 12.28], [2.2, 20.71, 12.36], [5.95, 20.71, 14.44], [5.79, 17.96, 14.51], [3.13, 14.36, 14.51], [3.2, 16.99, 14.59], [2.11, 20.58, 16.67], [6.88, 14.36, 16.75], [2.03, 17.96, 16.75], [7.05, 17.12, 16.83], [3.29, 17.12, 18.9], [3.13, 14.36, 18.98], [5.79, 17.96, 18.98], [5.86, 20.58, 19.06], [6.95, 16.99, 21.14], [2.03, 17.96, 21.22], [6.88, 14.36, 21.22], [2.2, 20.71, 21.3], [5.95, 20.68, 23.33], [5.82, 17.9, 23.5], [3.11, 14.39, 23.42], [3.19, 17.0, 23.51], [2.01, 20.51, 25.54], [3.53, 0.29, 25.32], [1.97, 17.85, 25.67], [6.98, 17.13, 25.89], [3.21, 17.13, 27.83], [2.69, 14.33, 27.52], [5.56, 18.53, 27.72], [5.91, 21.24, 27.71], [7.22, 3.25, 46.5], [6.09, 21.48, 46.2], [5.99, 17.49, 46.06], [7.89, 19.45, 45.32], [5.36, 3.87, 44.56], [7.09, 1.4, 44.46], [5.97, 18.34, 43.37], [7.87, 20.37, 42.76], [7.75, 16.12, 42.95], [5.22, 2.04, 42.5], [5.37, 4.54, 40.85], [5.92, 18.08, 40.46], [7.23, 3.12, 39.34], [7.78, 16.65, 38.95], [7.91, 19.29, 37.4], [5.4, 5.21, 36.84], [5.28, 1.0, 36.85], [7.18, 3.01, 36.37], [6.04, 19.84, 35.4], [7.81, 17.52, 35.24], [5.24, 2.04, 34.27], [7.15, 4.06, 33.79], [8.01, 21.44, 33.89], [5.97, 18.1, 33.24], [6.21, 20.83, 31.84], [5.2, 2.06, 31.29], [7.92, 19.37, 30.14], [6.85, 0.52, 29.73], [7.69, 14.03, 46.5], [5.62, 10.7, 46.2], [5.52, 6.72, 46.06], [7.42, 8.68, 45.32], [5.83, 14.64, 44.56], [7.56, 12.17, 44.46], [5.5, 7.56, 43.37], [7.4, 9.59, 42.76], [7.28, 5.35, 42.95], [5.69, 12.82, 42.5], [5.84, 15.32, 40.85], [5.45, 7.3, 40.46], [7.7, 13.89, 39.34], [7.31, 5.88, 38.95], [7.44, 8.52, 37.4], [5.87, 15.98, 36.84], [5.75, 11.77, 36.85], [7.65, 13.78, 36.37], [5.57, 9.06, 35.4], [7.34, 6.75, 35.24], [5.69, 12.81, 34.27], [7.62, 14.8, 33.78], [7.52, 10.65, 33.89], [5.49, 7.3, 33.26], [5.74, 9.92, 31.84], [5.65, 12.71, 31.27], [7.5, 8.45, 30.21], [7.36, 11.15, 29.78], [3.47, 3.25, 46.5], [2.33, 21.48, 46.2], [2.23, 17.49, 46.06], [4.13, 19.45, 45.32], [1.6, 3.87, 44.56], [3.33, 1.4, 44.46], [2.22, 18.34, 43.37], [4.11, 20.37, 42.76], [4.0, 16.12, 42.95], [1.47, 2.04, 42.5], [1.62, 4.54, 40.85], [2.16, 18.08, 40.46], [3.48, 3.12, 39.34], [4.03, 16.65, 38.95], [4.15, 19.29, 37.4], [1.65, 5.21, 36.84], [1.52, 1.0, 36.85], [3.43, 3.01, 36.37], [2.29, 19.84, 35.4], [4.06, 17.52, 35.24], [1.51, 2.06, 34.26], [3.4, 4.07, 33.78], [4.2, 21.39, 33.8], [2.17, 18.1, 33.25], [2.19, 20.76, 31.73], [1.37, 1.92, 31.21], [4.23, 19.42, 30.42], [3.43, 0.53, 29.9], [3.94, 14.03, 46.5], [1.86, 10.7, 46.2], [1.76, 6.72, 46.06], [3.66, 8.68, 45.32], [2.07, 14.64, 44.56], [3.8, 12.17, 44.46], [1.75, 7.56, 43.37], [3.64, 9.59, 42.76], [3.53, 5.35, 42.95], [1.94, 12.82, 42.5], [2.09, 15.32, 40.85], [1.69, 7.3, 40.46], [3.95, 13.89, 39.34], [3.56, 5.88, 38.95], [3.68, 8.52, 37.4], [2.12, 15.98, 36.84], [1.99, 11.77, 36.85], [3.9, 13.78, 36.37], [1.82, 9.06, 35.4], [3.59, 6.75, 35.24], [1.99, 12.81, 34.26], [3.87, 14.84, 33.78], [3.75, 10.59, 33.81], [1.7, 7.29, 33.26], [1.73, 9.89, 31.8], [1.88, 12.6, 31.2], [3.71, 8.49, 30.45], [3.88, 11.11, 29.91]], "relaxed_positions_A": [[6.35, 6.2, 7.26], [3.17, 0.16, 8.48], [6.06, 3.99, 8.4], [3.78, 2.85, 7.87], [0.12, 2.63, 9.98], [1.17, 21.29, 9.81], [2.58, 3.6, 10.07], [2.8, 6.22, 10.18], [3.82, 2.63, 12.2], [6.41, 3.59, 12.28], [3.75, 0.0, 12.28], [6.58, 6.35, 12.36], [2.82, 6.35, 14.44], [2.66, 3.59, 14.51], [7.51, 0.0, 14.51], [7.58, 2.63, 14.59], [6.48, 6.22, 16.67], [3.75, 0.0, 16.75], [6.41, 3.59, 16.75], [3.92, 2.76, 16.83], [0.16, 2.76, 18.9], [0.0, 0.0, 18.98], [2.66, 3.59, 18.98], [2.73, 6.22, 19.06], [3.82, 2.63, 21.14], [6.41, 3.59, 21.22], [3.75, 0.0, 21.22], [6.58, 6.35, 21.3], [2.8, 6.5, 23.49], [2.49, 3.79, 23.24], [7.5, 0.02, 23.44], [7.51, 2.63, 23.6], [6.66, 6.19, 25.67], [2.02, 6.95, 26.32], [6.24, 3.52, 25.76], [3.69, 3.05, 25.67], [7.35, 2.9, 28.09], [1.73, 1.13, 27.25], [3.21, 3.1, 28.45], [2.84, 5.71, 28.67], [4.16, 13.38, 7.26], [0.98, 7.34, 8.48], [3.88, 11.17, 8.4], [1.59, 10.04, 7.87], [5.44, 9.81, 9.98], [5.55, 6.93, 9.81], [7.9, 10.78, 10.07], [0.61, 13.4, 10.18], [1.64, 9.81, 12.2], [4.22, 10.77, 12.28], [1.56, 7.18, 12.28], [4.39, 13.53, 12.36], [0.63, 13.53, 14.44], [7.98, 10.77, 14.51], [5.32, 7.18, 14.51], [5.39, 9.81, 14.59], [4.29, 13.4, 16.67], [1.56, 7.18, 16.75], [4.22, 10.77, 16.75], [1.73, 9.94, 16.83], [5.48, 9.94, 18.9], [5.32, 7.18, 18.98], [7.98, 10.77, 18.98], [8.05, 13.4, 19.06], [1.64, 9.81, 21.14], [4.22, 10.77, 21.22], [1.56, 7.18, 21.22], [4.39, 13.53, 21.3], [0.67, 13.5, 23.33], [0.62, 10.74, 23.55], [5.39, 7.12, 23.53], [5.53, 9.76, 23.45], [4.36, 13.35, 25.48], [6.98, 14.24, 25.65], [4.27, 10.7, 25.52], [1.83, 9.83, 25.83], [5.44, 10.13, 27.82], [4.79, 7.23, 27.45], [1.84, 11.41, 27.98], [7.7, 13.61, 28.19], [1.97, 20.57, 7.26], [6.3, 14.52, 8.48], [1.69, 18.35, 8.4], [6.91, 17.22, 7.87], [3.25, 16.99, 9.98], [3.36, 14.11, 9.81], [5.71, 17.96, 10.07], [5.93, 20.58, 10.18], [6.95, 16.99, 12.2], [2.03, 17.96, 12.28], [6.88, 14.36, 12.28], [2.2, 20.71, 12.36], [5.95, 20.71, 14.44], [5.79, 17.96, 14.51], [3.13, 14.36, 14.51], [3.2, 16.99, 14.59], [2.11, 20.58, 16.67], [6.88, 14.36, 16.75], [2.03, 17.96, 16.75], [7.05, 17.12, 16.83], [3.29, 17.12, 18.9], [3.13, 14.36, 18.98], [5.79, 17.96, 18.98], [5.86, 20.58, 19.06], [6.95, 16.99, 21.14], [2.03, 17.96, 21.22], [6.88, 14.36, 21.22], [2.2, 20.71, 21.3], [5.97, 20.64, 23.31], [5.84, 17.85, 23.54], [3.14, 14.4, 23.42], [3.2, 17.02, 23.51], [1.98, 20.52, 25.63], [3.51, 0.36, 25.17], [2.04, 17.85, 25.71], [7.05, 17.07, 25.89], [3.3, 17.0, 27.81], [2.72, 14.14, 27.46], [5.56, 18.47, 27.59], [5.8, 21.18, 27.63], [7.06, 3.3, 46.59], [5.93, 21.52, 46.29], [5.83, 17.53, 46.14], [7.73, 19.5, 45.41], [5.2, 3.92, 44.65], [6.93, 1.44, 44.55], [5.81, 18.38, 43.46], [7.71, 20.41, 42.85], [7.59, 16.17, 43.04], [5.07, 2.09, 42.59], [5.21, 4.59, 40.94], [5.76, 18.12, 40.55], [7.07, 3.16, 39.43], [7.62, 16.7, 39.04], [7.75, 19.33, 37.49], [5.25, 5.25, 36.93], [5.12, 1.04, 36.94], [7.03, 3.06, 36.46], [5.89, 19.88, 35.49], [7.65, 17.57, 35.33], [5.13, 2.11, 34.38], [7.03, 4.13, 33.88], [7.85, 21.47, 33.93], [5.81, 18.16, 33.32], [6.0, 20.92, 31.84], [5.08, 2.16, 31.42], [7.78, 19.47, 30.15], [6.53, 0.63, 29.7], [7.53, 14.07, 46.59], [5.46, 10.75, 46.29], [5.36, 6.76, 46.14], [7.26, 8.73, 45.41], [5.67, 14.69, 44.65], [7.4, 12.21, 44.55], [5.34, 7.61, 43.46], [7.24, 9.64, 42.85], [7.12, 5.39, 43.04], [5.54, 12.86, 42.59], [5.68, 15.36, 40.94], [5.29, 7.35, 40.55], [7.54, 13.94, 39.43], [7.15, 5.93, 39.04], [7.28, 8.56, 37.49], [5.72, 16.03, 36.93], [5.59, 11.81, 36.94], [7.5, 13.83, 36.46], [5.42, 9.11, 35.49], [7.18, 6.8, 35.33], [5.55, 12.86, 34.36], [7.49, 14.87, 33.88], [7.36, 10.68, 33.95], [5.33, 7.36, 33.34], [5.5, 9.99, 31.87], [5.54, 12.79, 31.35], [7.34, 8.5, 30.3], [7.3, 11.21, 29.93], [3.31, 3.3, 46.59], [2.18, 21.52, 46.29], [2.08, 17.53, 46.14], [3.98, 19.5, 45.41], [1.44, 3.92, 44.65], [3.18, 1.44, 44.55], [2.06, 18.38, 43.46], [3.96, 20.41, 42.85], [3.84, 16.17, 43.04], [1.31, 2.09, 42.59], [1.46, 4.59, 40.94], [2.01, 18.12, 40.55], [3.32, 3.16, 39.43], [3.87, 16.7, 39.04], [4.0, 19.33, 37.49], [1.49, 5.25, 36.93], [1.37, 1.04, 36.94], [3.27, 3.06, 36.46], [2.13, 19.88, 35.49], [3.9, 17.57, 35.33], [1.35, 2.1, 34.36], [3.25, 4.11, 33.88], [4.05, 21.44, 33.88], [2.02, 18.14, 33.33], [2.06, 20.76, 31.82], [1.26, 1.87, 31.2], [4.06, 19.51, 30.38], [3.5, 0.61, 29.86], [3.78, 14.07, 46.59], [1.71, 10.75, 46.29], [1.61, 6.76, 46.14], [3.51, 8.73, 45.41], [1.91, 14.69, 44.65], [3.65, 12.21, 44.55], [1.59, 7.61, 43.46], [3.49, 9.64, 42.85], [3.37, 5.39, 43.04], [1.78, 12.86, 42.59], [1.93, 15.36, 40.94], [1.54, 7.35, 40.55], [3.79, 13.94, 39.43], [3.4, 5.93, 39.04], [3.53, 8.56, 37.49], [1.96, 16.03, 36.93], [1.84, 11.81, 36.94], [3.74, 13.83, 36.46], [1.66, 9.11, 35.49], [3.43, 6.8, 35.33], [1.86, 12.87, 34.36], [3.73, 14.9, 33.88], [3.6, 10.64, 33.9], [1.56, 7.35, 33.35], [1.56, 9.91, 31.88], [1.79, 12.62, 31.34], [3.56, 8.61, 30.46], [3.81, 11.23, 29.92]], "largest_force_eV_per_A": 0.091}, "notes_on_the_results": {"warnings": ["The joined cell has rearranged, moving an atom of Ag in AgGaTe₂ by 2.2 Å, and another search could end elsewhere."]}, "run_times": ["structure search with the learned potential PET-MAD and D3 (232 atoms): 381 s on 16 vCPUs (AMD EPYC).", "r²SCAN+rVV10 potentials and edges of a bulk crystal in our DFT code (8 atoms): 8 s on 16 vCPUs (AMD EPYC).", "HSE06 band edges of a bulk crystal in our DFT code (8 atoms): 13 s on 16 vCPUs (AMD EPYC).", "r²SCAN+rVV10 relaxation of a slab in our DFT code, 2 runs (232 atoms): 1,215 to 1,554 s each on 60 vCPUs (AMD EPYC).", "r²SCAN+rVV10 single point of a slab in our DFT code, 2 runs (232 atoms): 333 to 450 s each on 60 vCPUs (AMD EPYC, Intel Xeon).", "r²SCAN+rVV10 relaxation of a slab in our DFT code, 3 runs (112 to 120 atoms): 107 to 286 s each on 16 vCPUs (AMD EPYC, Intel Xeon).", "r²SCAN+rVV10 single point of a slab in our DFT code, 3 runs (112 to 120 atoms): 68 to 263 s each on 16 vCPUs (AMD EPYC, Intel Xeon).", "r²SCAN+rVV10 relaxation of a slab in our DFT code, with no result as it stopped with an error, 4 runs: 272 to 383 s each on 16 vCPUs (AMD EPYC, Intel Xeon)."]}